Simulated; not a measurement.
{"reaction": "Ir(hfac)(CO)2 + SiH4 → Ir(SiH3)(CO)2 + Hhfac", "what": "Silylation in the gas: the SiH3 of SiH4 takes the place of hfac on Ir, and that leaves with its H.", "abbreviations": {"Hhfac": "hexafluoroacetylacetone (enol), C5H2O2F6", "hfac": "hexafluoroacetylacetonate, C5HO2F6"}, "about": "One reaction of two uncharged molecules in the gas. The first is a precursor for atomic layer or chemical vapour deposition, a fragment of one or the product of its earlier exchanges, and the other a co-reactant, etchant, by-product or radical that it may meet. Such reactions run where doses overlap, and are only analogues of those on a surface. The reaction was listed by rule, so the same pair may react faster in another way, and its molecules may never have been made. Each is taken as a monomer, though some, such as BH3 and many of Al's, dimerise. Formulas show which atoms are joined, and no multiple bonds.", "method": {"program": "PySCF 2.15.1, in Gaussian basis sets with density fitting. Elements beyond Kr have scalar-relativistic core potentials, and lighter ones no relativity.", "search": "The learned potential OrbMol-v2 searched each molecule's shapes, conformers and spins. It sought the path from random guesses with the bonds half made, and by drawing the free molecules together, and followed each saddle down on both sides. Isomers of one complex are taken to interconvert freely.", "structures": "The lowest few forms of each molecule and the lowest path's saddles were relaxed in ωB97X-D3(BJ), in def2-TZVP with def2-SVP on C and H. So were that path's intermediates, and the reactants' complex and the deepest one where the potential binds them by over 34 kJ/mol, in one whole spin. That functional also gave the harmonic vibrations (by finite differences), the dipoles, the Mayer bond orders and the Hirshfeld charges, whose free atoms are spherical, spin-restricted Hartree–Fock ones.", "energies": "Single points on those structures in def2-TZVPD, with no counterpoise correction. ωB97M-V is the main method, and each molecule has the spin that is lowest in it. Open shells are unrestricted, and so is a singlet saddle, pair's complex or molecule with a partly filled d shell, where ωB97X-D3(BJ) finds that lower. Those states were tested for stability only in that functional, from which the others start. The d⁰ molecules of Cr, Ru and Os were tested too, unless a doubt says otherwise, but are taken as open shells only where all four functionals prefer that by 8 kJ/mol or more, since exact exchange favours it. Other singlet molecules are restricted and untested. r²SCAN has no exact exchange, and usually puts barriers too low. Spin–orbit coupling is left out, but for the levels of free O, OH and halogen atoms, which are from separate first-order PBE0 runs in our DFT code.", "thermal_terms": "Ideal gases at 1 bar, of rigid rotors with unscaled harmonic vibrations, each in one conformer. The entropy of modes under about 100 cm⁻¹ is damped by Grimme's formula. All the methods share these terms.", "rates": "Transition-state theory from the free reactants over each saddle, with Eckart's tunnelling. That is in series with their meeting, as hard spheres 5 Å across, and with the products' parting, by detailed balance with such a meeting (or for a single product, with its falling apart at kT/h). They're forward rates, in the limit of high pressure, with any complex in a steady state. An error of 10 kJ/mol changes one eightfold at 300 °C. The shared entropies' error can be tenfold too, and isn't in the spread."}, "known_errors": ["Against measurements on small molecules, ωB97M-V missed three of our five marks. Its reaction enthalpies are off by 7 kJ/mol on average (8%) in 27 cases with no transition metal, which passed, and by 20 (24%) in 14 with one, which missed. Its 16 rates of abstraction are off threefold on average, which passed. Its 12 other rates are off twentyfold, and their changes between like cases by 106%, which missed. The worst are its only two of transition metals: Ti(NMe2)4 with NH3 is ten million times too slow, for no known reason, and Fe(CO)4 with H2, which changes spin, 20,000 times too fast. Its 20 activation energies are off by 7 kJ/mol (42%), which missed. In that order CCSD(T), which lacks that Ti case, is off by 6%, 16%, elevenfold, eightfold and 21%. Four more cases have no calculated rate. Nearly all the rates are of silanes and germanes, and none is of Mo, W, Ru, Rh or Ir, nor of an exchange between centres, a silylation, an addition to an oxo or a transfer of O.", "In 47 random cases with a rate, most of them small, a separate search from other random starts gave one over ten times higher in 1 (2%), by 300,000 times, and over ten times lower in 2.", "DFT refines only the potential's lowest saddle for a stage, unless that fails. "], "molecules": {"Ir(hfac)(CO)2": {"spin": "singlet", "reacting_bonds": ["Ir–O 2.05 Å, order 0.44; summed over that group's 2 donor atoms, 0.88"], "charges_e": ["Ir +0.10"], "dipole_D": 0.32, "symmetry_number": 2}, "SiH4": {"spin": "singlet", "reacting_bonds": ["H–Si 1.48 Å, order 0.96"], "dipole_D": 0.0, "symmetry_number": 12}, "Ir(SiH3)(CO)2": {"spin": "singlet", "reacting_bonds": ["Ir–Si 2.30 Å, order 1.12"], "charges_e": ["Ir -0.03"], "dipole_D": 1.93, "symmetry_number": 1}, "Hhfac": {"spin": "singlet", "reacting_bonds": ["H–O 0.99 Å, order 0.88"], "dipole_D": 0.63, "symmetry_number": 1}}, "reaction_enthalpy_at_298_K_kJ_mol": {"ωB97M-V": 137.0, "PW6B95-D3(BJ)": 128.7, "PBE0-D3(BJ)": 123.6, "r²SCAN-D4": 137.7, "range": "14.1 kJ/mol, 11% of their mean size", "signs": "agree"}, "of_which_zero_point_kJ_mol": 7.4, "reaction_entropy_at_298_K_J_mol_K": 65.8, "ωB97M-V_reaction_free_energy_at_1_bar_kJ_mol": {"100 °C": 112.3, "200 °C": 105.4, "300 °C": 98.5, "400 °C": 91.6}, "paths": [{"whole_spin": "singlet", "tries": 192, "path": "The lowest found. A lower one may exist.", "stages": [{"saddle_between": "the reactants' complex and an intermediate that of the reacting bonds has only the old Ir–O and the new Ir–Si, by descents in DFT", "imaginary_mode_cm-1": "163i", "enthalpy_over_the_free_reactants_at_298_K_kJ_mol": {"ωB97M-V": 49.1, "PW6B95-D3(BJ)": 54.4, "PBE0-D3(BJ)": 45.0, "r²SCAN-D4": 45.2, "range": "9.4 kJ/mol, 19% of their mean size", "signs": "agree"}, "of_which_zero_point_kJ_mol": 3.8, "entropy_at_298_K_J_mol_K": -141.7, "parting": ["Ir–O 2.07 Å, order 0.41; summed over that group's 2 donor atoms, 0.68", "H–Si 1.58 Å, order 0.72"], "forming": ["Ir–Si 2.64 Å, order 0.40", "H–O 2.46 Å, order 0.00"], "other_bonds_between_the_two": ["Ir–H 1.90 Å, order 0.22"], "charge_on_the_first_reactants_atoms_e": -0.02, "structure_Å": "Ir 0.00 0.00 0.00; C 0.78 0.58 -1.58; O 1.24 0.90 -2.58; C -0.94 1.60 0.12; O -1.53 2.57 0.21; O 1.10 -1.75 -0.12; C 1.50 -2.45 0.85; C 1.38 -2.23 2.22; H 1.81 -2.97 2.90; C 0.83 -1.06 2.78; O 0.27 -0.11 2.20; C 0.90 -0.87 4.32; F -0.34 -0.70 4.81; F 1.62 0.22 4.61; F 1.46 -1.92 4.94; C 2.22 -3.73 0.37; F 1.39 -4.45 -0.40; F 2.63 -4.51 1.38; F 3.29 -3.40 -0.36; Si -2.13 -1.40 -0.69; H -3.11 -2.33 -0.07; H -1.37 -1.12 0.67; H -2.89 -0.27 -1.25; H -1.39 -2.17 -1.72"}, {"saddle_between": "an intermediate that of the reacting bonds has only the old Ir–O and the new Ir–Si and the products' complex, by descents in DFT", "imaginary_mode_cm-1": "79i", "enthalpy_over_the_free_reactants_at_298_K_kJ_mol": {"ωB97M-V": 76.9, "PW6B95-D3(BJ)": 80.1, "PBE0-D3(BJ)": 61.7, "r²SCAN-D4": 61.9, "range": "18.4 kJ/mol, 26% of their mean size", "signs": "agree"}, "of_which_zero_point_kJ_mol": -1.9, "entropy_at_298_K_J_mol_K": -131.9, "parting": ["Ir–O 2.05 Å, order 0.39; summed over that group's 2 donor atoms, 0.45", "H–Si 2.75 Å, order 0.04"], "forming": ["Ir–Si 2.40 Å, order 0.85", "H–O 1.48 Å, order 0.14"], "other_bonds_between_the_two": ["Ir–H 1.59 Å, order 0.81"], "charge_on_the_first_reactants_atoms_e": 0.02, "structure_Å": "Ir 0.00 0.00 0.00; C -0.16 0.43 -1.79; O -0.25 0.66 -2.91; C 1.61 1.16 0.40; O 2.56 1.76 0.55; O 1.78 -2.44 -0.15; C 1.75 -3.05 0.93; C 1.10 -2.77 2.16; H 1.25 -3.53 2.93; C 0.33 -1.68 2.55; O -0.04 -0.63 1.95; C -0.20 -1.67 4.01; F -1.54 -1.60 4.01; F 0.28 -0.59 4.65; F 0.15 -2.75 4.72; C 2.62 -4.35 0.96; F 1.95 -5.37 1.52; F 3.73 -4.13 1.69; F 2.99 -4.71 -0.27; Si -1.78 -1.56 -0.40; H -1.55 -2.79 0.40; H 0.95 -1.23 -0.35; H -3.07 -0.95 0.06; H -1.97 -1.97 -1.82"}], "lowest_complexes_found": [{"what": "an intermediate that of the reacting bonds has only the old Ir–O and the new Ir–Si", "enthalpy_over_the_free_reactants_at_298_K_kJ_mol": {"ωB97M-V": -44.0, "PW6B95-D3(BJ)": -25.1, "PBE0-D3(BJ)": -37.2, "r²SCAN-D4": -37.0, "range": "18.9 kJ/mol, 53% of their mean size", "signs": "agree"}, "entropy_at_298_K_J_mol_K": -131.2, "parting": ["Ir–O 2.08 Å, order 0.41; summed over that group's 2 donor atoms, 0.65", "H–Si 2.65 Å, order 0.07"], "forming": ["Ir–Si 2.36 Å, order 0.94", "H–O 2.58 Å, order 0.00"], "other_bonds_between_the_two": ["Ir–H 1.61 Å, order 0.82"], "charge_on_the_first_reactants_atoms_e": 0.09}]}], "rates": {"°C": [100, 200, 300, 400], "log10_rate_constant_cm3_per_molecule_and_s": {"ωB97M-V": [-25.4, -21.9, -20.2, -19.0], "PW6B95-D3(BJ)": [-24.8, -22.1, -20.4, -19.3], "PBE0-D3(BJ)": [-23.6, -20.3, -18.8, -17.9], "r²SCAN-D4": [-25.5, -21.4, -19.0, -17.9], "range": [1.9, 1.8, 1.6, 1.4]}, "ωB97M-V_log10_chance_per_collision": [-16.0, -12.5, -10.9, -9.8], "ωB97M-V_limited_at_300_°C_by": "a saddle", "ωB97M-V_tunnelling_factor_at_the_highest_saddle": [1.0, 1.0, 1.0, 1.0]}, "run_times": ["search over shapes, conformers and spins, with the learned potential OrbMol-v2, 4 runs (5 to 19 atoms): 13 to 81 s each on 4 vCPUs (AMD EPYC, Intel Xeon).", "ωB97X-D3(BJ) relaxations and vibrations, and single points in four functionals, in PySCF (19 atoms): 2,594 s on 32 vCPUs (AMD EPYC).", "ωB97X-D3(BJ) relaxations and vibrations, and single points in four functionals, in PySCF (5 atoms): 24 s on 4 vCPUs (AMD EPYC).", "ωB97X-D3(BJ) relaxations and vibrations, and single points in four functionals, in PySCF (9 atoms): 778 s on 8 vCPUs (AMD EPYC).", "ωB97X-D3(BJ) relaxations and vibrations, and single points in four functionals, in PySCF (15 atoms): 933 s on 16 vCPUs (Intel Xeon).", "search for a reaction's path, with the learned potential OrbMol-v2, 2 runs (24 atoms): 689 to 1,749 s each on 16 vCPUs (AMD EPYC, Intel Xeon).", "ωB97X-D3(BJ) saddle search and vibrations, and single points in four functionals, in PySCF, 2 runs (24 atoms): 9,996 to 25,522 s each on 32 vCPUs (AMD EPYC).", "ωB97X-D3(BJ) relaxation of a complex, its vibrations, and single points in four functionals, in PySCF (24 atoms): 5,027 s on 32 vCPUs (Intel Xeon)."]}